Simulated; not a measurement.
{"formula": "ZnRu2O6", "space_group": "P4_2/mnm", "property": "effective masses", "method": {"name": "r²SCAN without spin–orbit coupling or phonons, as the bare bands' conductivity masses, averaged over each edge's carriers at 300 K", "program": "The DFT code and BoltzTraP2 26.3.1", "known_error": "We have no test on magnets or on bands as narrow as its holes', whose masses depend strongly on the functional, and whose real carriers often hop as small polarons."}, "notes": ["A carrier's mass is the harmonic mean over directions.", "The distance to the next band is the least at one k-point, among the states within 0.1 eV of the edge.", "The moments are held in their order, which a real crystal may have lost at 300 K. Another order, even of nearly the same energy, can halve or double a heavy mass.", "Values are capped at 50 mₑ. A heavier mass is only rough, and the interpolation's noise can make it far too light.", "The remaining notes are on the crystal's structure and ground state.", "r²SCAN can choose the wrong magnetic order, or give one to a crystal that really has none."], "caution": "Some of these results are doubtful; see the notes after them.", "structure": {"cell": {"a": 4.592, "c": 9.074}, "sites": [["Zn", "2a", 0, 0, 0], ["Ru", "4e", 0, 0, 0.3296], ["O", "4f", 0.3165, 0.3165, 0], ["O", "8j", 0.2983, 0.2983, 0.3247]], "relaxed_in": "r²SCAN", "starting_structure": "a guess, made by putting other elements into another crystal's structure, and relaxing or resizing it with learned potentials"}, "values": {"electron_mass_mₑ": 1.7, "electron_masses_by_direction_mₑ": {"in the ab plane": 1.4, "along c": 2.5}, "electron_density_of_states_mass_mₑ": 4.8, "effective_density_of_conduction_states_at_300_K_per_cm3": 2.6e+20, "conduction_bottom_at": "Γ", "distance_to_the_next_conduction_band_of_its_spin_eV": 0.04, "hole_mass_mₑ": 3.1, "hole_masses_by_direction_mₑ": {"in the ab plane": 2.1, "along c": "over 50"}, "hole_density_of_states_mass_mₑ": 7.9, "effective_density_of_valence_states_at_300_K_per_cm3": 5.5e+20, "valence_top_at": "A", "distance_to_the_next_valence_band_of_its_spin_eV": 0.0}, "ground_state": {"method": "r²SCAN", "program": "dft", "energy_above_hull_meV_per_atom": 0, "magnetic_order": "antiferromagnetic"}, "notes_on_the_results": {"notes": ["Holes, whose edge lies at A: 2.08 mₑ in the ab plane and 80 along c, with a harmonic mean of 3.07. Their density-of-states mass, with all bands and valleys, is 7.86 mₑ. At the edge's own wavevector, the next band of its spin lies 0.01 eV lower. Among the states within 0.1 eV of the edge, that vertical distance falls to zero.", "HSE06 puts the conduction bottom at A, so the electrons' masses may differ from these.", "The gap of these bands, 0.29 eV, is well under HSE06's, 1.42, but HSE06 can overstate the gaps of such compounds, so either may be the nearer.", "The real crystal may be a metal, without these band edges.", "The remaining notes are on the crystal's structure and ground state.", "Without a U, the gap in r²SCAN of a compound with moments on an open d shell can be several times too narrow.", "The ground state leaves out spin–orbit coupling, which is strong on Ru, and can change or remove the moments, and with them the order and any gap."]}, "run_times": {"this_property": ["r²SCAN single point with band energies, 6 runs (18 atoms, 192 k-points, spin-polarised): from 14 s (bands at 18 k-points) to 53 s (bands at 320 k-points) on 16 vCPUs (AMD EPYC), summing to 3.4 min.", "r²SCAN single point with band energies (18 atoms, 192 k-points, bands at 1 k-point, spin-polarised): 41 s on 4 vCPUs (AMD EPYC).", "BoltzTraP2, band interpolation and Boltzmann transport (18 atoms, 14 bands, 473 irreducible k-points): 21 s on 4 vCPUs (AMD EPYC).", "Together these used 59 vCPU-minutes."]}}